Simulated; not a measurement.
{"series": "Pairs of an interstitial H with a defect on a site of Si in zircon-type HfSiO4, at the charge +1", "what_changes": "the partner", "about": "These values are gathered from the members' own records, and the series may have further members that aren't given here. A pair of members is compared in the methods that have both. The methods disagree on it if two put it in opposite orders, each by more than any stated margin, and it's otherwise too close to tell if one is within that margin. Signs are counted likewise. A percentage is null where the mean size is within the margin. Agreement between methods doesn't show that they're right.", "quantities": [{"quantity": "the relaxation volume with the Fermi level tied to the conduction band's edge, in Å³", "methods_and_checks": ["Plane-wave PAW DFT, from supercells' stresses, with each method on its own lattice. Against measurements, and as a share of their mean size, HSE06 missed the volumes of 12 dopants in Si, Ge, GaAs and diamond by 20% on average, the pressure shifts of 16 levels in Si, Ge, GaAs and InP by 19%, and the traceless dipoles of 6 defects in Si and diamond by 26%, with every clear sign right. Most of those levels' shifts are largely the band's own. No other host was checked, and so no oxide or nitride."], "members": [{"member": "Al on a site of Si", "HSE06": 10.1, "DD-r²SCAN": 10.1, "HSEsol": 9.3}, {"member": "B on a site of Si", "HSE06": 0.5, "DD-r²SCAN": 0.7, "r²SCAN": -0.3}], "agreement": {"margin": 0.7, "all methods": {"on_each_member's_sign": {"agree": 1, "disagree": 0, "too_close_to_tell": 1}, "on_each_pair's_order": {"agree": 1, "disagree": 0}}, "DD-r²SCAN against HSE06": {"on_each_member's_sign": {"agree": 1, "disagree": 0, "too_close_to_tell": 1}, "on_each_pair's_order": {"agree": 1, "disagree": 0}, "mean_difference": 0.1, "mean_absolute_difference_as_percent_of_the_mean_size": 1.9, "mean_absolute_difference_in_changes_between_members_as_percent_of_their_mean_size": 2.1}}}]}